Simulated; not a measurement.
{"material": "P6₃/m Si₃N₄(11-20) on C2/m HgCdO₂(010)", "family": "junctions of semiconductors and insulators", "design": {"substrate": "HgCdO2", "film": "Si3N4", "fit": 1}, "method": "One abrupt interface between two stoichiometric slabs in vacuum, at 0 K, with the film strained to the substrate. Indices are on the axes of each space group's standard setting. Each crystal was relaxed beforehand in r²SCAN+rVV10 in VASP. The learned potential PET-MAD ranked its faces and endings, and with D3 chose the arrangement, and but for magnetic metals and some other magnets set the film's thinning and inner displacements and each slab's far face, which DFT holds as they are. r²SCAN+rVV10 in our DFT code (PAW, 480 eV, dipole correction) relaxed up to 6 Å on each side of the interface, and the same atoms of each slab alone, for up to three pairs of endings. The values are those of the pair with the highest work of separation less the cost of its two cuts, which is the potential's less what the bare slabs gain in DFT. Band edges are those of the unstrained bulk crystals in HSE06, plus any spin–orbit shift from r²SCAN in VASP, lined up by the atoms' potentials in each slab's middle, and followed to the interface along any field there.", "check_against_measurements": {"summary": "The valence offsets were compared with published measurements on 103 pairs, whatever face was measured, and the conduction offsets on 40, many of them derived from measured gaps. They were 0.91 and 0.93 eV off (root mean square). Half of the valence offsets were within 0.38 eV, but 19 missed by over 1 eV, and the worst by 3.9 eV. Sorted afterwards, those with a face that is said to be made neutral by a partly filled plane, or with a warning of a field, did no better than predicting no change, and those with a gap of over 6 eV were about 1.2 eV off. The work and the dipole are unchecked. About a fifth of the library was added after this comparison: most of its magnets, ordered alloys and semimetals, every crystal of over 24 atoms, and those with Pr, Nd or a noble gas.", "properties": {"valence offset": {"bar": "missed, with a mean error in a change of 0.92 eV, against a bar of 0.35 and 1.76 for predicting no change", "least_change_taken_as_resolved": "0.95 eV"}, "conduction offset": {"bar": "missed, with a mean error in a change of 0.70 eV, against a bar of 0.35 and 1.42 for predicting no change", "least_change_taken_as_resolved": "0.95 eV"}}}, "known_limit": "Our DFT code often warns that a k-mesh, which is shifted off Γ, lacks the crystal's symmetry. For 107 bulk crystals with that warning, the HSE06 gaps were within 0.1 eV of VASP's. Its effect on the slabs is untested.", "warnings": ["Nothing tests how far the two crystals would react in time, or whether this interface could be grown. Other faces, endings or oxygen contents can give very different values."], "caution": "Some of these results are doubtful; see the notes after them.", "substrate": {"formula": "HgCdO2", "space_group": "C2/m", "lattice_lengths_A": [6.019, 3.463, 6.466], "face": "(010)", "cells_in_the_ending": 1, "outer_planes_before_relaxing": "HgCdO₂, HgCdO₂ at 1.7 Å", "on_the_relaxed_bare_face": "each element's outermost atom lies at a depth of 0.0 Å for Hg, 0.0 Å for O and 0.2 Å for Cd", "hse06_gap_eV": 1.85, "r2scan_rvv10_gap_without_spin_orbit_coupling_eV": 0.79, "spin_orbit_coupling_included": true, "bare_ionisation_energy_eV": 6.02, "bare_electron_affinity_eV": 4.17}, "film": {"formula": "Si3N4", "space_group": "P6_3/m", "lattice_lengths_A": [7.597, 7.597, 2.903], "face": "(11-20)", "cells_in_the_ending": 1, "outer_planes_before_relaxing": "Si₂N, N at 1.1 Å, N at 1.4 Å, SiN₂ at 2.3 Å (the cut goes through a plane of Si₂N₂, and leaves it partly filled, with Si₂N)", "on_the_relaxed_bare_face": "each element's outermost atom lies at a depth of 0.0 Å for N and 0.2 Å for Si", "note": "The lattice lengths are the unstrained crystal's, and the bare levels the strained film's.", "hse06_gap_eV": 5.79, "r2scan_rvv10_gap_without_spin_orbit_coupling_eV": 4.97, "spin_orbit_coupling_included": false, "bare_ionisation_energy_eV": 7.11, "bare_electron_affinity_eV": 1.32}, "fit": "2 cells of Si₃N₄(11-20) on 2 of HgCdO₂(010), with [0001] along [100], in 75.4 Å² and 244 atoms; the film is strained by +3.8% and −4.9% in the plane and +1.2% along its normal", "values": {"valence_offset_eV": 0.83, "conduction_offset_eV": 4.77, "work_of_separation_J_per_m2": 2.93, "shortest_distance_across_A": 1.59, "interface_dipole_eV": 1.92, "alignment": "staggered (type II), with the lower conduction edge in HgCdO₂ and the higher valence edge in Si₃N₄"}, "standard_errors": {"work_of_separation_J_per_m2": 0.39, "valence_offset_eV": 0.46, "conduction_offset_eV": 0.46, "interface_dipole_eV": 0.91, "shortest_distance_across_A": 0.07}, "definitions": {"valence_offset_eV": "The film's valence edge less the substrate's.", "conduction_offset_eV": "The film's conduction edge less the substrate's.", "work_of_separation_J_per_m2": "The energy to part the interface into two relaxed slabs, with the film still strained.", "shortest_distance_across_A": "The shortest distance between an atom of the substrate and one of the film.", "interface_dipole_eV": "How far joining raises the film's levels against the substrate's, from where a common vacuum level puts them.", "standard_errors": "Rough allowances for tied endings, a field in a slab, charge in r²SCAN's bands or a semimetal's gap on the k-mesh. They aren't statistical, and leave out the method's own error."}, "search": ["the learned potential PET-MAD, with D3's dispersion, relaxed 32 placings of 2 pairs of endings, and has a work of separation of 2.68 J/m² for this one", "HgCdO₂ ends, before relaxing and in one cell of its face, in HgCdO₂, HgCdO₂ at 1.7 Å", "Si₃N₄ ends, before relaxing and in one cell of its face, in Si₂N, N at 1.1 Å, N at 1.4 Å, SiN₂ at 2.3 Å (the cut goes through a plane of Si₂N₂, and leaves it partly filled, with Si₂N)"], "other_endings": ["in the same DFT with Si₃N₄ ending in N, Si₂N at 1.0 Å, N at 1.4 Å, SiN₂ at 2.4 Å (the cut goes through a plane of Si₂N₂, and leaves it partly filled, with N), which ranks 0.24 J/m² behind: valence offset +0.01 eV, conduction offset +3.95 eV, dipole +3.70 eV and work of separation 2.15 J/m², with a bare ionisation energy of 9.70 eV for Si₃N₄ and N–O nearest across (its joined cell's furthest atom, of Hg, moved 1.78 Å; less sure, for a field in a slab, next to no gap in the joined cell, states deep in a bare slab's gap, a rearranged joined cell and the start of a reaction or of mixing)", "another pair of endings ties with the first, in this ranking or in the potential's alone, so its values could have come first"], "bonding": "shortest distance across 1.59 Å (Si–O, the film's atom first); contacts within 1.17 times their covalent radii and 0.7 Å of both atoms' shortest: Si–O 4.0 per nm² at 1.59–1.61 Å, N–Hg 4.0 per nm² at 2.09–2.33 Å", "structure": {"cell_A": [[6.019, 0.0, 0.0], [-2.788, 12.522, 0.0], [0.0, 0.0, 56.0]], "symbols": "Hg Cd O O Hg Cd O O Hg Cd O O Hg Cd O O Hg Cd O O Hg Cd O O Hg Cd O O Hg Cd O O Hg Cd O O Hg Cd O O Hg Cd O O Hg Cd O O Hg Cd O O Hg Cd O O Hg Cd O O Hg Cd O O Hg Cd O O Hg Cd O O Hg Cd O O Hg Cd O O Hg Cd O O Hg Cd O O Hg Cd O O Hg Cd O O Hg Cd O O Hg Cd O O Si N Si N N Si N N Si N N Si N Si Si N Si N N Si N N Si N N Si N Si Si N Si N N Si N N Si N N Si N Si Si N Si N N Si N N Si N N Si N Si Si N Si N N Si N N Si N N Si N Si Si N Si N N Si N N Si N N Si N Si Si N Si N N Si N N Si N N Si N Si Si N Si N N Si N N Si N N Si N Si Si N Si N N Si N N Si N N Si N Si Si N Si N N Si N N Si N N Si N Si", "substrate_atoms": 104, "positions_from_the_learned_potential_A": [[3.23, 12.49, 6.75], [3.82, 3.11, 6.94], [2.03, 4.29, 6.75], [-0.41, 1.91, 6.78], [0.22, 12.51, 8.49], [0.81, 3.11, 8.35], [4.9, 4.3, 8.49], [2.74, 1.93, 8.51], [3.23, 12.52, 10.17], [3.82, 3.13, 10.19], [1.82, 4.29, 10.15], [-0.2, 1.96, 10.17], [3.01, 0.0, 11.89], [0.81, 3.13, 11.89], [4.82, 4.28, 11.89], [2.81, 1.98, 11.89], [0.0, 0.0, 13.62], [3.82, 3.13, 13.62], [1.81, 4.28, 13.62], [-0.2, 1.98, 13.62], [3.01, 0.0, 15.35], [0.81, 3.13, 15.35], [4.82, 4.28, 15.35], [2.81, 1.98, 15.35], [0.0, 0.0, 17.08], [3.82, 3.13, 17.08], [1.81, 4.28, 17.08], [-0.2, 1.98, 17.08], [3.01, 0.0, 18.81], [0.81, 3.13, 18.81], [4.82, 4.28, 18.81], [2.81, 1.98, 18.81], [0.0, 0.0, 20.55], [3.82, 3.13, 20.55], [1.81, 4.28, 20.55], [-0.2, 1.98, 20.55], [3.01, 0.0, 22.28], [0.81, 3.13, 22.28], [4.82, 4.28, 22.28], [2.81, 1.98, 22.28], [3.19, 12.41, 24.1], [3.87, 2.96, 24.0], [1.91, 4.23, 24.04], [-0.17, 1.87, 24.0], [0.11, 12.29, 25.58], [0.93, 3.17, 25.71], [4.92, 3.51, 26.41], [2.66, 1.79, 25.51], [-0.17, 0.84, 27.23], [3.32, 2.49, 27.64], [2.24, 4.36, 27.64], [2.46, 0.47, 27.86], [1.62, 6.23, 6.75], [-0.58, 9.37, 6.94], [3.64, 10.55, 6.75], [1.2, 8.17, 6.78], [4.63, 6.25, 8.49], [2.42, 9.37, 8.35], [0.5, 10.56, 8.49], [-1.67, 8.2, 8.51], [1.62, 6.26, 10.17], [-0.59, 9.39, 10.19], [3.44, 10.55, 10.15], [1.41, 8.22, 10.17], [4.62, 6.26, 11.89], [2.42, 9.39, 11.89], [0.42, 10.54, 11.89], [-1.59, 8.24, 11.89], [1.62, 6.26, 13.62], [-0.59, 9.39, 13.62], [3.43, 10.54, 13.62], [1.42, 8.24, 13.62], [4.62, 6.26, 15.35], [2.42, 9.39, 15.35], [0.42, 10.54, 15.35], [-1.59, 8.24, 15.35], [1.62, 6.26, 17.08], [-0.59, 9.39, 17.08], [3.43, 10.54, 17.08], [1.42, 8.24, 17.08], [4.62, 6.26, 18.81], [2.42, 9.39, 18.81], [0.42, 10.54, 18.81], [-1.59, 8.24, 18.81], [1.62, 6.26, 20.55], [-0.59, 9.39, 20.55], [3.43, 10.54, 20.55], [1.42, 8.24, 20.55], [-1.39, 6.26, 22.28], [2.42, 9.39, 22.28], [0.42, 10.54, 22.28], [-1.59, 8.24, 22.28], [1.6, 6.19, 24.05], [-0.64, 9.47, 23.84], [3.34, 10.42, 24.17], [1.24, 8.13, 24.18], [4.27, 5.38, 25.98], [2.53, 9.05, 25.82], [0.41, 10.3, 25.62], [4.01, 7.16, 25.07], [2.3, 5.36, 29.39], [-0.34, 8.05, 26.2], [4.02, 8.52, 27.49], [1.24, 8.22, 27.57], [-1.9, 10.21, 48.46], [2.62, 10.45, 49.25], [-0.39, 12.29, 49.09], [1.12, 12.02, 47.93], [-1.91, 8.82, 47.48], [2.61, 8.17, 46.76], [2.56, 6.5, 46.62], [3.97, 2.04, 46.64], [3.93, 0.39, 46.39], [-0.37, 12.43, 45.62], [2.62, 8.79, 45.14], [4.0, 3.14, 45.34], [2.5, 4.03, 45.32], [2.53, 5.74, 45.09], [-1.9, 9.1, 44.33], [1.13, 10.78, 44.05], [-0.37, 11.63, 44.11], [4.04, 6.1, 44.18], [3.99, 2.34, 43.75], [2.49, 1.87, 42.99], [2.45, 0.16, 42.76], [4.1, 8.43, 42.76], [4.05, 6.74, 42.56], [2.55, 6.28, 41.77], [2.5, 2.45, 41.34], [-1.9, 9.46, 41.39], [2.62, 10.34, 41.39], [-0.37, 12.03, 41.17], [4.01, 2.82, 40.51], [4.04, 4.52, 40.29], [2.54, 5.39, 40.29], [1.14, 12.4, 40.34], [4.1, 8.57, 39.91], [2.6, 8.11, 39.12], [2.56, 6.42, 38.92], [3.99, 2.17, 38.92], [3.94, 0.48, 38.71], [2.44, 0.02, 37.93], [2.61, 8.71, 37.5], [4.01, 3.2, 37.54], [2.51, 4.07, 37.55], [2.53, 5.77, 37.33], [-1.9, 9.08, 36.66], [1.14, 10.78, 36.45], [-0.36, 11.65, 36.45], [4.04, 6.14, 36.49], [3.99, 2.31, 36.06], [2.49, 1.85, 35.28], [2.44, 0.16, 35.1], [4.11, 8.43, 35.07], [4.07, 6.73, 34.87], [2.56, 6.3, 34.08], [2.51, 2.47, 33.67], [-1.89, 9.43, 33.67], [2.62, 10.31, 33.7], [-0.37, 12.01, 33.52], [4.01, 2.85, 32.79], [4.04, 4.55, 32.64], [2.53, 5.39, 32.59], [1.15, 12.39, 32.74], [-1.9, 8.55, 32.19], [2.62, 8.08, 31.38], [2.53, 6.38, 31.17], [3.94, 2.23, 31.21], [3.9, 0.56, 31.16], [-0.35, 12.44, 30.47], [2.64, 8.83, 29.82], [-1.86, 9.12, 28.96], [1.14, 10.81, 28.71], [-0.34, 11.78, 28.91], [1.11, 10.21, 48.46], [-0.39, 10.45, 49.25], [2.62, 12.29, 49.09], [-1.89, 12.02, 47.93], [1.1, 8.82, 47.48], [-0.4, 8.17, 46.76], [-0.45, 6.5, 46.62], [0.96, 2.04, 46.64], [0.92, 0.39, 46.39], [2.64, 12.43, 45.62], [-0.39, 8.79, 45.14], [0.99, 3.14, 45.34], [-0.51, 4.03, 45.32], [-0.48, 5.74, 45.09], [1.11, 9.1, 44.33], [-1.88, 10.78, 44.05], [2.64, 11.63, 44.11], [1.03, 6.1, 44.18], [0.98, 2.34, 43.75], [5.5, 1.87, 42.99], [5.45, 0.16, 42.76], [1.09, 8.43, 42.76], [1.04, 6.74, 42.56], [-0.46, 6.28, 41.77], [-0.51, 2.45, 41.34], [1.11, 9.46, 41.39], [-0.39, 10.34, 41.39], [2.64, 12.03, 41.17], [1.0, 2.82, 40.51], [1.03, 4.52, 40.29], [-0.47, 5.39, 40.29], [-1.87, 12.4, 40.34], [1.1, 8.57, 39.91], [-0.41, 8.11, 39.12], [-0.45, 6.42, 38.92], [0.98, 2.17, 38.92], [0.93, 0.48, 38.71], [5.45, 0.02, 37.93], [-0.39, 8.71, 37.5], [1.0, 3.2, 37.54], [-0.5, 4.07, 37.55], [-0.48, 5.77, 37.33], [1.11, 9.08, 36.66], [-1.87, 10.78, 36.45], [2.65, 11.65, 36.45], [1.03, 6.14, 36.49], [0.98, 2.31, 36.06], [5.5, 1.85, 35.28], [5.46, 0.16, 35.1], [1.1, 8.42, 35.08], [1.05, 6.73, 34.86], [-0.45, 6.26, 34.11], [-0.51, 2.47, 33.67], [1.12, 9.43, 33.67], [-0.38, 10.31, 33.71], [2.64, 12.01, 33.53], [1.0, 2.85, 32.8], [1.03, 4.54, 32.65], [-0.47, 5.42, 32.57], [-1.88, 12.39, 32.73], [1.11, 8.56, 32.18], [-0.39, 8.03, 31.37], [-0.44, 6.37, 31.19], [0.98, 2.23, 31.22], [0.95, 0.56, 31.15], [5.43, 0.02, 30.4], [-0.37, 8.75, 29.78], [1.13, 9.05, 28.94], [-1.84, 10.86, 28.76], [2.65, 11.49, 29.12]], "relaxed_positions_A": [[3.23, 12.49, 6.75], [3.82, 3.11, 6.94], [2.03, 4.29, 6.75], [-0.41, 1.91, 6.78], [0.22, 12.51, 8.49], [0.81, 3.11, 8.35], [4.9, 4.3, 8.49], [2.74, 1.93, 8.51], [3.23, 12.52, 10.17], [3.82, 3.13, 10.19], [1.82, 4.29, 10.15], [-0.2, 1.96, 10.17], [3.01, 0.0, 11.89], [0.81, 3.13, 11.89], [4.82, 4.28, 11.89], [2.81, 1.98, 11.89], [0.0, 0.0, 13.62], [3.82, 3.13, 13.62], [1.81, 4.28, 13.62], [-0.2, 1.98, 13.62], [3.01, 0.0, 15.35], [0.81, 3.13, 15.35], [4.82, 4.28, 15.35], [2.81, 1.98, 15.35], [0.0, 0.0, 17.08], [3.82, 3.13, 17.08], [1.81, 4.28, 17.08], [-0.2, 1.98, 17.08], [3.01, 0.0, 18.81], [0.81, 3.13, 18.81], [4.82, 4.28, 18.81], [2.81, 1.98, 18.81], [0.0, 0.0, 20.55], [3.82, 3.13, 20.55], [1.81, 4.28, 20.55], [-0.2, 1.98, 20.55], [3.01, 0.0, 22.28], [0.81, 3.13, 22.28], [4.82, 4.28, 22.28], [2.81, 1.98, 22.28], [3.07, 12.38, 24.12], [3.67, 2.95, 24.07], [1.7, 4.16, 24.18], [-0.38, 1.84, 23.96], [-0.06, 12.27, 25.58], [0.53, 2.94, 25.73], [4.52, 3.54, 26.41], [2.36, 1.78, 25.52], [-0.4, 3.0, 29.71], [2.92, 2.59, 27.7], [1.09, 3.82, 28.33], [2.76, 0.46, 27.83], [1.62, 6.23, 6.75], [-0.58, 9.37, 6.94], [3.64, 10.55, 6.75], [1.2, 8.17, 6.78], [4.63, 6.25, 8.49], [2.42, 9.37, 8.35], [0.5, 10.56, 8.49], [-1.67, 8.2, 8.51], [1.62, 6.26, 10.17], [-0.59, 9.39, 10.19], [3.44, 10.55, 10.15], [1.41, 8.22, 10.17], [4.62, 6.26, 11.89], [2.42, 9.39, 11.89], [0.42, 10.54, 11.89], [-1.59, 8.24, 11.89], [1.62, 6.26, 13.62], [-0.59, 9.39, 13.62], [3.43, 10.54, 13.62], [1.42, 8.24, 13.62], [4.62, 6.26, 15.35], [2.42, 9.39, 15.35], [0.42, 10.54, 15.35], [-1.59, 8.24, 15.35], [1.62, 6.26, 17.08], [-0.59, 9.39, 17.08], [3.43, 10.54, 17.08], [1.42, 8.24, 17.08], [4.62, 6.26, 18.81], [2.42, 9.39, 18.81], [0.42, 10.54, 18.81], [-1.59, 8.24, 18.81], [1.62, 6.26, 20.55], [-0.59, 9.39, 20.55], [3.43, 10.54, 20.55], [1.42, 8.24, 20.55], [-1.39, 6.26, 22.28], [2.42, 9.39, 22.28], [0.42, 10.54, 22.28], [-1.59, 8.24, 22.28], [1.53, 6.14, 24.09], [-0.63, 9.45, 23.82], [3.35, 10.39, 24.18], [1.31, 8.11, 24.16], [4.31, 5.45, 25.85], [2.71, 8.99, 25.79], [0.39, 10.3, 25.6], [4.2, 7.23, 24.96], [1.79, 5.31, 29.65], [-0.16, 8.1, 26.17], [4.17, 8.32, 27.49], [1.47, 8.13, 27.53], [-1.64, 10.2, 48.41], [2.88, 10.44, 49.2], [-0.13, 12.28, 49.04], [1.38, 12.01, 47.88], [-1.65, 8.82, 47.43], [2.86, 8.16, 46.71], [2.82, 6.49, 46.57], [4.23, 2.04, 46.59], [4.18, 0.38, 46.34], [-0.11, 12.42, 45.56], [2.88, 8.78, 45.08], [4.26, 3.13, 45.29], [2.76, 4.02, 45.27], [2.79, 5.74, 45.03], [-1.64, 9.09, 44.28], [1.39, 10.77, 43.99], [-0.11, 11.62, 44.05], [4.3, 6.09, 44.13], [4.25, 2.33, 43.7], [2.75, 1.86, 42.93], [2.7, 0.15, 42.71], [4.36, 8.42, 42.71], [4.31, 6.73, 42.51], [2.81, 6.27, 41.72], [2.76, 2.44, 41.29], [-1.64, 9.45, 41.34], [2.87, 10.33, 41.34], [-0.11, 12.02, 41.12], [4.27, 2.81, 40.46], [4.3, 4.51, 40.24], [2.79, 5.38, 40.24], [1.4, 12.39, 40.28], [4.36, 8.57, 39.85], [2.86, 8.1, 39.07], [2.81, 6.41, 38.87], [4.25, 2.16, 38.87], [4.2, 0.47, 38.66], [2.7, 0.01, 37.87], [2.87, 8.7, 37.45], [4.26, 3.19, 37.49], [2.76, 4.07, 37.5], [2.79, 5.76, 37.27], [-1.64, 9.07, 36.61], [1.4, 10.77, 36.39], [-0.1, 11.64, 36.39], [4.3, 6.13, 36.44], [4.25, 2.3, 36.01], [2.75, 1.84, 35.22], [2.69, 0.15, 35.05], [4.35, 8.41, 35.01], [4.32, 6.71, 34.81], [2.81, 6.27, 34.01], [2.78, 2.44, 33.58], [-1.66, 9.43, 33.64], [2.85, 10.3, 33.63], [-0.13, 12.0, 33.48], [4.28, 2.83, 32.73], [4.3, 4.52, 32.48], [2.82, 5.41, 32.5], [1.38, 12.41, 32.69], [-1.67, 8.54, 32.13], [2.83, 8.13, 31.37], [2.81, 6.45, 31.08], [4.26, 2.16, 31.11], [4.17, 0.46, 31.08], [-0.11, 12.36, 30.41], [2.86, 9.08, 29.8], [-1.59, 9.07, 28.86], [1.34, 10.75, 28.63], [-0.11, 11.74, 28.82], [1.37, 10.2, 48.41], [-0.13, 10.44, 49.2], [2.88, 12.28, 49.04], [-1.63, 12.01, 47.88], [1.36, 8.82, 47.43], [-0.15, 8.16, 46.71], [-0.19, 6.49, 46.57], [1.22, 2.04, 46.59], [1.17, 0.38, 46.34], [2.9, 12.42, 45.56], [-0.13, 8.78, 45.08], [1.25, 3.13, 45.29], [-0.25, 4.02, 45.27], [-0.22, 5.74, 45.03], [1.37, 9.09, 44.28], [-1.62, 10.77, 43.99], [2.9, 11.62, 44.05], [1.29, 6.09, 44.13], [1.24, 2.33, 43.7], [5.75, 1.86, 42.93], [5.71, 0.15, 42.71], [1.35, 8.42, 42.71], [1.3, 6.73, 42.51], [-0.2, 6.27, 41.72], [-0.25, 2.44, 41.29], [1.37, 9.45, 41.34], [-0.14, 10.33, 41.34], [2.9, 12.02, 41.12], [1.26, 2.81, 40.46], [1.29, 4.51, 40.24], [-0.21, 5.38, 40.24], [-1.61, 12.39, 40.28], [1.35, 8.57, 39.85], [-0.15, 8.1, 39.07], [-0.2, 6.41, 38.87], [1.24, 2.16, 38.87], [1.19, 0.47, 38.66], [5.71, 0.01, 37.87], [-0.14, 8.7, 37.45], [1.26, 3.19, 37.49], [-0.25, 4.07, 37.5], [-0.22, 5.76, 37.27], [1.37, 9.07, 36.61], [-1.61, 10.77, 36.39], [2.9, 11.64, 36.39], [1.29, 6.13, 36.44], [1.24, 2.3, 36.01], [5.76, 1.84, 35.22], [5.7, 0.15, 35.05], [1.34, 8.41, 35.01], [1.3, 6.71, 34.81], [-0.2, 6.23, 34.04], [-0.24, 2.47, 33.6], [1.34, 9.43, 33.64], [-0.15, 10.31, 33.65], [2.88, 12.01, 33.48], [1.27, 2.81, 32.71], [1.32, 4.51, 32.48], [-0.2, 5.39, 32.5], [-1.63, 12.37, 32.69], [1.32, 8.58, 32.12], [-0.17, 7.99, 31.33], [-0.15, 6.34, 31.11], [1.22, 2.13, 31.16], [1.2, 0.46, 31.1], [5.68, -0.14, 30.35], [-0.15, 8.67, 29.71], [1.3, 9.03, 28.86], [-1.59, 10.8, 28.64], [2.88, 11.02, 29.36]], "largest_force_eV_per_A": 0.022}, "notes_on_the_results": {"warnings": ["The slab of Si₃N₄ carries a field, by which its levels are put 0.18 eV lower at the interface than in its middle. The values are less sure for that.", "Alone, the slab of Si₃N₄ has states deep in its gap, as a face that isn't fully reconstructed does. Its bare levels, the dipole and the work may therefore be far from a real surface's, and so may the line-up where the crystals hardly bond.", "In r²SCAN's narrower gaps the two crystals' bands overlap, so charge that passes between them may make the offsets too small.", "The joined cell has rearranged, moving an atom of Hg in HgCdO₂ by 3.8 Å, and another search could end elsewhere.", "The crystals have begun to react or mix, and the values include that. These atoms have lost at least half of their shortest bonds to their own crystal, and are bonded to the other: 2 Hg of HgCdO₂ (from O to N) and 2 O of HgCdO₂ (from Hg to Si)."]}, "run_times": ["structure search with the learned potential PET-MAD and D3 (244 atoms): 809 s on 16 vCPUs (AMD EPYC).", "r²SCAN+rVV10 potentials and edges of a bulk crystal in our DFT code, 2 runs (4 to 14 atoms): 4 to 7 s each on 16 vCPUs (AMD EPYC).", "HSE06 band edges of a bulk crystal in our DFT code, 2 runs (4 to 14 atoms): 6 to 12 s each on 16 vCPUs (AMD EPYC).", "r²SCAN+rVV10 relaxation of a slab in our DFT code, 6 runs (104 to 244 atoms): 465 to 3,876 s each on 16 vCPUs (AMD EPYC, Intel Xeon).", "r²SCAN+rVV10 single point of a slab in our DFT code, 5 runs (104 to 244 atoms): 58 to 426 s each on 16 vCPUs (AMD EPYC, Intel Xeon)."]}